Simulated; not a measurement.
{"formula": "FrTlF2", "space_group": "C2/m", "property": "effective masses", "method": {"name": "r²SCAN without spin–orbit coupling or phonons, as the bare bands' conductivity masses, averaged over each edge's carriers at 300 K", "program": "Our DFT code and BoltzTraP2 26.3.1", "known_error": "In our tests against HSE06 with spin–orbit coupling, r²SCAN's mean masses were 8% off for the electrons of 12 semiconductors and 13% off for the holes of nine, which were mostly too light."}, "notes": ["A carrier's mass is the harmonic mean over directions.", "The distance to the next band is the least at one k-point, among the states within 0.1 eV of the edge.", "Spin–orbit coupling on its heavy atoms can change the masses markedly.", "Coordinates of k are in the reciprocal axes of the conventional cell.", "The remaining notes are on the crystal's structure and ground state.", "Nearly all the compounds of Fr from which the hull is built are copies of like elements' compounds, so a missing competing phase is likelier than usual.", "Without spin–orbit coupling, the gap in r²SCAN of a halide of Tl or Pb is typically about 10% too narrow.", "With spin–orbit coupling a gap in r²SCAN is usually too narrow, so it needn't be nearer the real one than the gap without."], "values": {"electron_mass_mₑ": 0.64, "electron_masses_by_direction_mₑ": {"along b": 0.51, "along a": 0.63, "normal to the ab plane": 0.89}, "electron_density_of_states_mass_mₑ": 1.1, "effective_density_of_conduction_states_at_300_K_per_cm3": 2.8e+19, "conduction_bottom_at": "near k = (0, 0.48, 0)", "distance_to_the_next_conduction_band_eV": 0.34, "hole_mass_mₑ": 2.0, "hole_masses_by_direction_mₑ": {"along b": 0.99, "at 8° from [10−1]": 2.6, "at 27° from the normal to the ab plane": 9.0}, "hole_density_of_states_mass_mₑ": 3.8, "effective_density_of_valence_states_at_300_K_per_cm3": 1.9e+20, "valence_top_at": "near k = (0, 0.45, 0.5)", "distance_to_the_next_valence_band_eV": 0.22}, "structure": {"cell": {"a": 13.565, "b": 5.528, "c": 6.355, "beta": 117.13}, "sites": [["Fr", "4i", 0.1124, 0, 0.3614], ["Tl", "4i", 0.3597, 0, 0.0923], ["F", "4i", 0.1568, 0, 0.8948], ["F", "4i", 0.3469, 0, 0.4459]], "relaxed_in": "r²SCAN", "starting_structure": "a guess, made by putting other elements into another crystal's structure, with its cell estimated from like compounds, by learned potentials and a fit to DFT's volumes"}, "ground_state": {"method": "r²SCAN", "program": "our DFT code", "energy_above_hull_meV_per_atom": 10, "magnetic_order": "none"}, "repeats": [{"of": "a calculation of effective masses", "report": ["Carrier masses, on the structure that our DFT code relaxed, by BoltzTraP2 on VASP's bands in r²SCAN without spin–orbit coupling, whose gap is 4.10 eV. They are averaged over the carriers in all of a band edge's valleys at 300 K, with one relaxation time. Below, k is in the reciprocal axes of the conventional cell.", "Electrons, whose edge lies at a point near k = (0, 0.48, 0): 0.51 mₑ along b, 0.63 along a and 0.90 normal to the ab plane, with a harmonic mean of 0.64. Their density-of-states mass, with all bands and valleys, is 1.09 mₑ. At the edge's own wavevector, the next band lies 0.92 eV higher. Among the states within 0.1 eV of the edge, that vertical distance falls to about 0.34 eV.", "Holes, whose edge lies at a point near k = (0, 0.45, 0.5): 0.99 mₑ along b, 2.64 at 8° from [10−1] and 8.95 at 27° from the normal to the ab plane, with a harmonic mean of 2.00. Their density-of-states mass, with all bands and valleys, is 3.79 mₑ. At the edge's own wavevector, the next band lies 0.36 eV lower. Among the states within 0.1 eV of the edge, that vertical distance falls to about 0.22 eV.", "Each run chooses its own uniform k-mesh, which here has 256 points, so part of any difference from another run may be the mesh's."], "run_times": {"this_calculation": ["BoltzTraP2, band interpolation and Boltzmann transport (8 atoms, 4 bands, 564 irreducible k-points): 5 s on 4 vCPUs (AMD EPYC)."]}}], "run_times": {"this_property": ["Our DFT code, r²SCAN single point with band energies, 2 runs (8 atoms, 48 k-points): 6 s (bands at 2 k-points) and 27 s (bands at 78 k-points) on 4 vCPUs.", "Our DFT code, r²SCAN single point with band energies, 4 runs (8 atoms, 48 k-points): from 18 s (bands at 249 k-points) to 26 s (bands at 277 k-points) on 16 vCPUs (Intel Xeon), summing to 87 s.", "BoltzTraP2, band interpolation and Boltzmann transport (8 atoms, 4 bands, 564 irreducible k-points): 7 s on 4 vCPUs (AMD EPYC).", "Together these used 26 vCPU-minutes."]}}